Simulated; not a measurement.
{"film": "amorphous Ga–Zn oxide (Ga:Zn = 1:2)", "defect": "one added O", "series": "Added O atoms in amorphous Ga–Zn oxide (Ga:Zn = 1:2), from site to site", "method": "Plane-wave PAW DFT in our DFT code, at the one k-point (¼, ¼, ¼) and at the film's own fixed lattice. r²SCAN found the structures, with the middle of a smooth cutoff at 330 eV in the searches and then at 540 eV. HSE06, DD-PBE0 and HISS are single points at those structures, at 510 eV. DD-PBE0 has 1/ε∞ = 0.302 of exact exchange, by the film's calculated ε∞, and HISS is a double range-separated hybrid. An even number of electrons was relaxed without spin, and then tested for a lower magnetic state in r²SCAN, but in the hybrids only at a peroxide's saddles with a narrow gap. \"HSE06, relaxed\" is no single point, but has each structure converged again in HSE06. At each charge DFT relaxed starting structures about the site. Where a first round of those gave a form of the wanted sort, with an even number of electrons, a learned potential proposed more. The lowest form of that sort was taken, which needn't be the lowest in the cell. Where hops were searched, it then settled, step by step, into any lower minimum that it reaches with its charge kept, either over less than 0.2 eV or, if that minimum is no hop away, by a way no higher than its lowest hop. The film wasn't annealed about it. At −2 the added O is an oxide ion like the rest, and is taken to be the one that is left over when all O are matched to the perfect film's sites by the least movement. At 0 two O are bonded, as a peroxide. The first starts lay within about 3.5 Å of the chosen O, and were followed wherever they relaxed to. The charge −1, which has one hole within 4.2 Å of the added O, was searched from their forms. A single hole counts as trapped if two atoms have at least 0.45 of its spin in r²SCAN, by Hirshfeld's moments. r²SCAN tends to spread a hole, and to distort the film too little about it. It may find none where a hybrid would, and the hybrids' single points may bind one too weakly. That, or a missed form, would make the correlation energy U too low. So a hole was also relaxed in HSE06 directly, with the metals pushed back from one O near the defect, and the spin set there. It began from r²SCAN's lowest minimum, or from the form with no hole, and r²SCAN's starts may include its result. In \"HSE06, relaxed\", levels and comparisons between sites take the lower of the two forms, unless that hole went over 4.2 Å away. Where it's over 0.1 eV the lower, those comparisons leave out the other methods' values that involve this charge, as a film's means always do. They leave out those values in every method where HSE06's hole didn't stay at the defect, and r²SCAN's lies over 0.2 eV above one that spread or went elsewhere. A hop moves the defect by over 1.5 Å, or changes which anions are bonded to each other. It keeps its charge all the way, and in r²SCAN has a barrier back of at least 0.15 eV. Ways on which the charge leaves for a band weren't aimed at, and don't count. An oxide ion often moves by pushing on the next, so any O within 3 Å of it may make that move. But where the spare's own place moves no more than 1.5 Å, it's called a rearrangement, and isn't ranked among the ion's hops. A peroxide's paths were searched without spin, so a lower one on which its two holes part would be missed. A hop's barrier is r²SCAN's highest saddle over the start, with no zero-point energy or correction for images. Where it has several, those within 0.1 eV of that one were tested too, and some lower ones, as where its prefactor is large. So was every saddle at which a peroxide's bond is over 1.6 Å long, or shared with a third O, as the hybrids raise those. Its rate adds the waiting time over any of them that lengthens the wait by a quarter or more in some method. An untested one may still be the slowest. A rate is along that one way, and counts no time in any minimum but the start. A hop's end may fall further. A single hop may be undone, so these aren't the activation energies of diffusion. Climbing-image nudged elastic bands (NEBs) ran towards the likeliest neighbouring minima. A saddle was sought at each hump, and any that converged was relaxed down both sides, until saddles, or NEBs with no hump, joined the two ends, or a few rounds had run. The lowest hops found are given, with each sort of end in turn. Rates are from harmonic transition-state theory with quantum modes and no thermal expansion, times Skodje and Truhlar's tunnelling factor for a parabolic barrier. A prefactor is one saddle's rate divided by exp(−barrier/kT), so it includes the zero-point energy, which the barrier leaves out. Every method's rate has r²SCAN's prefactor, in which any other mode within 15 cm⁻¹ of zero counts as 15. The modes are the whole cell's, at the lower cutoff. Structures and charges are r²SCAN's. A way that was still unjoined after a few rounds of NEBs was dropped, unless those put it under every joined hop, in which case more were run. In, Ga and Zn count as bonded to O, F or N within 2.65, 2.35 and 2.5 Å, and to Cl within 0.35 more. Two anions are bonded within 2.1 Å, or 2.3 with Cl. A metal's count of O leaves out an added O₂. Its bond to O is broken or made if it passes that length by 0.15 Å on both sides.", "film's_making": "The film is modelled by 7 cubic, periodic and stoichiometric cells of 156 atoms, with no surface and no hydrogen of their own. A learned potential cooled each from a melt, at 30 K/ps from 1,900 to 700 K, at no pressure. Most compositions were cooled more slowly, but those like this one then tend to crystallise. 1 more of this film's cells was dropped for beginning to crystallise. r²SCAN relaxed the cells to zero pressure, though a cube keeps a shear stress of about 1 GPa, and aged them: it put a vacancy (neutral, and +2) or a proton at each O, or a hydride beside each metal atom, relaxed, undid that and relaxed again, and kept any form that was over 0.04 eV lower with no O–O or metal–metal bond. A wider search can still find lower ones. A sputtered or ALD film isn't made so, and its structure may differ.", "known_errors": "At 14 sites of seven such defects in two compositions, r²SCAN's search was repeated with about twice the starts and paths. Two, of F and Cl in an O's place, found lower starts and hadn't ended. Of the others' 14 lowest barriers, eight stayed within 0.05 eV, and six fell, by 3 to 23%, so a lower hop is often missed. Converged again in cells four times as large, in r²SCAN at the lower cutoff, 13 barriers moved by 0.06 eV (root mean square; 4% of their mean), and one of them by about 20%. Another, which moves 26 atoms, didn't converge there. At the same structures, 94 r²SCAN barriers, none of them O₂'s, differed in VASP by 0.05 eV (root mean square; 4% of their mean), and the oxide ion's by 9%. Against the RPA at the same structures, 131 barriers of F, Cl, N₂ and the oxide ion differed by 8% in r²SCAN, 4% in HSE06, 5% in DD-PBE0 and 14% in HISS (root mean squares, over their mean of 1.3 eV). But 31 of a peroxide were on average 5% under the RPA's in r²SCAN, and 28% over it in HSE06, 33% in DD-PBE0 and 55% in HISS. These defects' prefactors weren't tested, and nor was the harmonic approximation.", "lab_check": "We know of no measured barrier or rate that is surely this defect's, so these values are unchecked.", "cell": {"atoms": "Ga24 Zn48 O84", "side_Å": 12.54, "film's_density_g/cm³": 5.14}, "site": "cell 6, site 73, an O that was chosen at random, apart from its cell's others", "charges": [{"charge": "−2", "start": {"it_is": "an oxide ion", "its_anions": [{"atom": "O", "its_metals_(and_how_many_O_each_has)": "Ga at 1.83 Å (4 O), Zn at 1.93 Å (4 O), Zn at 1.94 Å (4 O)", "Bader_charge_e": -1.32}]}, "other_charges'_lowest_forms,_with_electrons_at_the_conduction_edge": {"0": {"away_Å": 4.0, "over_this_start,_with_that_move_but_no_barrier_eV": {"r²SCAN": 2.46, "HSE06": 3.03, "DD-PBE0": 4.1, "HISS": 4.02, "HSE06, relaxed": 3.03}}, "−1": {"away_Å": 4.1, "over_this_start,_with_that_move_but_no_barrier_eV": {"r²SCAN": 1.14, "HSE06": 1.64, "DD-PBE0": 2.16, "HISS": 2.15, "HSE06, relaxed": 1.63}}}, "search": "22 relaxations at neighbouring places, 20 NEBs and 24 saddles, some of which may be the same", "hops": [{"hop": "the spare oxide ion moves on", "the_spare's_place_moves,_whichever_O_takes_it,_by_Å": 2.11, "saddles_on_the_way": 2, "film's_change": {"furthest_move": "Zn by 2.24 Å", "move_over_0.5_Å": "3 Zn and 4 O", "bonds_broken": "1 Ga–O and 6 Zn–O", "bonds_made": "2 Ga–O and 5 Zn–O"}, "saddle": {"its_unstable_mode_moves_most": "O", "moving_O's_metals": "Ga at 1.90 Å (4 O), Zn at 1.95 Å (4 O), Ga at 2.10 Å (5 O)", "atoms_within_3.5_Å_of_the_moving_O_xyz": "O 0.00 0.00 0.00; Ga -0.61 1.78 -0.24; Zn 1.57 -0.03 1.17; Ga -1.58 -0.24 1.37; Ga 0.42 -0.73 -2.38; O -1.50 1.63 1.35; O -1.25 -1.41 -1.96; O -1.15 -2.38 0.91; O 2.14 -1.22 -1.83; O 2.33 -1.78 0.97; O -1.84 1.87 -1.66; O 0.44 1.01 -2.94; O 0.66 3.01 -0.70; Zn 0.80 -2.87 1.29; O 0.97 0.30 3.09; Ga -1.55 -2.83 -0.82; O 3.01 1.27 1.11", "imaginary_wavenumber_cm⁻¹": 97}, "end": {"it_is": "an oxide ion", "its_anions": [{"atom": "O", "its_metals_(and_how_many_O_each_has)": "Ga at 1.79 Å (4 O), Ga at 1.83 Å (4 O)", "Bader_charge_e": -1.28}]}, "end_over_the_start_eV": {"r²SCAN": 0.97, "HSE06": 1.06, "DD-PBE0": 1.11, "HISS": 1.24, "HSE06, relaxed": 1.06}, "barrier_eV": {"r²SCAN": 1.4, "HSE06": 1.51, "DD-PBE0": 1.61, "HISS": 1.85, "HSE06, relaxed": 1.51}, "barrier's_range_across_methods": {"eV": 0.45, "percent_of_their_mean": 29}, "zero-point_change_eV": -0.09, "rates": {"100 °C": {"prefactor_THz": 150.0, "log10_of_the_rate_per_second": {"r²SCAN": -4.7, "HSE06": -6.2, "DD-PBE0": -7.6, "HISS": -10.8, "HSE06, relaxed": -6.3}, "range_in_decades": 6.1}, "250 °C": {"prefactor_THz": 96.0, "log10_of_the_rate_per_second": {"r²SCAN": 0.5, "HSE06": -0.6, "DD-PBE0": -1.6, "HISS": -3.8, "HSE06, relaxed": -0.6}, "range_in_decades": 4.4}, "400 °C": {"prefactor_THz": 80.0, "log10_of_the_rate_per_second": {"r²SCAN": 3.5, "HSE06": 2.6, "DD-PBE0": 1.8, "HISS": 0.1, "HSE06, relaxed": 2.6}, "range_in_decades": 3.4}}}, {"hop": "the spare oxide ion moves on", "the_spare's_place_moves,_whichever_O_takes_it,_by_Å": 1.94, "saddles_on_the_way": 2, "film's_change": {"furthest_move": "Zn by 2.07 Å", "move_over_0.5_Å": "4 Zn, 4 O and 1 Ga", "bonds_broken": "1 Ga–O and 6 Zn–O", "bonds_made": "3 Ga–O and 6 Zn–O"}, "saddle": {"its_unstable_mode_moves_most": "Ga", "moving_O's_metals": "Zn at 1.92 Å (3 O), Ga at 1.96 Å (5 O), Zn at 2.34 Å (5 O)", "atoms_within_3.5_Å_of_the_moving_O_xyz": "O 0.00 0.00 0.00; Zn 0.83 0.18 1.72; Ga -1.20 1.00 -1.18; Zn 1.81 0.28 -1.46; Ga 0.94 -2.38 -0.43; O 0.27 1.01 -2.41; O 2.38 -1.34 -0.52; O -2.43 1.43 0.24; Zn -1.18 2.20 1.55; O -0.64 -2.56 -1.31; O -0.58 0.84 2.85; O -2.32 -0.46 -1.97; Ga -2.32 -1.99 -0.89; O 2.67 1.76 -0.54; Zn -3.05 0.06 1.45; O 0.46 3.15 1.16", "imaginary_wavenumber_cm⁻¹": 105}, "end": {"it_is": "an oxide ion", "its_anions": [{"atom": "O", "its_metals_(and_how_many_O_each_has)": "Zn at 1.96 Å (3 O), Ga at 1.96 Å (5 O), Zn at 2.09 Å (4 O), Zn at 2.16 Å (5 O)", "Bader_charge_e": -1.33}]}, "end_over_the_start_eV": {"r²SCAN": 1.37, "HSE06": 1.5, "DD-PBE0": 1.52, "HISS": 1.63, "HSE06, relaxed": 1.5}, "barrier_eV": {"r²SCAN": 1.61, "HSE06": 1.77, "DD-PBE0": 1.81, "HISS": 1.94, "HSE06, relaxed": 1.77}, "barrier's_range_across_methods": {"eV": 0.33, "percent_of_their_mean": 19}, "zero-point_change_eV": -0.05, "rates": {"100 °C": {"prefactor_THz": 60.0, "log10_of_the_rate_per_second": {"r²SCAN": -7.9, "HSE06": -10.1, "DD-PBE0": -10.7, "HISS": -12.5, "HSE06, relaxed": -10.1}, "range_in_decades": 4.5}, "250 °C": {"prefactor_THz": 53.0, "log10_of_the_rate_per_second": {"r²SCAN": -1.8, "HSE06": -3.3, "DD-PBE0": -3.7, "HISS": -5.0, "HSE06, relaxed": -3.3}, "range_in_decades": 3.2}, "400 °C": {"prefactor_THz": 50.0, "log10_of_the_rate_per_second": {"r²SCAN": 1.7, "HSE06": 0.4, "DD-PBE0": 0.1, "HISS": -0.8, "HSE06, relaxed": 0.5}, "range_in_decades": 2.5}}}], "barriers_of_the_other_hops_that_were_found,_in_r²SCAN_at_the_lower_cutoff_eV": [1.67, 1.71], "notes": ["In r²SCAN, another charge's lowest form lies under the top of every hop that was found, so it may sooner change its charge. Doing so in place may take more."]}, {"charge": "0", "start": {"it_is": "a peroxide ion", "bonds": ["O–O at 1.501 Å"], "its_anions": [{"atom": "O", "its_metals_(and_how_many_O_each_has)": "Ga at 1.95 Å (4 O), Zn at 2.07 Å (4 O), Zn at 2.25 Å (4 O)", "Bader_charge_e": -0.77}, {"atom": "O", "its_metals_(and_how_many_O_each_has)": "Zn at 2.07 Å (5 O), Zn at 2.09 Å (4 O)", "Bader_charge_e": -0.65}]}, "other_charges'_lowest_forms,_with_electrons_at_the_conduction_edge": {"−1": {"away_Å": 2.1, "over_this_start,_with_that_move_but_no_barrier_eV": {"r²SCAN": -1.32, "HSE06": -1.39, "DD-PBE0": -1.93, "HISS": -1.86, "HSE06, relaxed": -1.4}}, "−2": {"away_Å": 4.0, "over_this_start,_with_that_move_but_no_barrier_eV": {"r²SCAN": -2.46, "HSE06": -3.03, "DD-PBE0": -4.1, "HISS": -4.02, "HSE06, relaxed": -3.03}}}, "search": "36 relaxations at neighbouring places, 11 NEBs and 14 saddles, some of which may be the same, with some steps of its lowest way taken from another search in this cell, whose relaxations and NEBs aren't in these counts", "hops": [{"hop": "the O–O bond passes to another pair of O", "saddles_on_the_way": 1, "film's_change": {"furthest_move": "O by 1.79 Å", "move_over_0.5_Å": "1 O", "bonds_broken": "1 Zn–O", "bonds_made": "1 Zn–O"}, "saddle": {"its_unstable_mode_moves_most": "O", "bonds": ["O–O at 2.020 Å"], "its_anions": [{"atom": "O", "its_metals_(and_how_many_O_each_has)": "Ga at 1.87 Å (4 O), Zn at 1.98 Å (4 O), Zn at 2.18 Å (5 O)", "Bader_charge_e": -1.06, "spin": 0.06}, {"atom": "O", "its_metals_(and_how_many_O_each_has)": "Zn at 1.95 Å (5 O), Zn at 2.02 Å (4 O)", "Bader_charge_e": -0.64, "spin": 0.11}], "moving_O's_metals": "Zn at 1.95 Å (5 O), Zn at 2.02 Å (4 O)", "atoms_within_3.5_Å_of_the_moving_O_xyz": "O 0.00 0.00 0.00; Zn 1.04 -1.51 0.64; O -1.11 -1.66 0.32; Zn -1.43 1.35 -0.48; O 1.17 1.70 0.85; Zn -1.94 -0.61 1.78; O -2.35 1.21 1.17; Zn -0.96 -0.35 -2.73; O -0.37 -0.27 2.97; Zn 0.36 1.50 2.65; O -0.60 2.92 -1.13; O 2.88 -0.65 1.52; O -2.65 0.58 -1.91; O 2.33 -2.26 -0.72; Ga 0.92 3.24 -0.18; O 0.66 -1.46 -2.98", "imaginary_wavenumber_cm⁻¹": 321}, "end": {"it_is": "a peroxide ion", "bonds": ["O–O at 1.492 Å"], "its_anions": [{"atom": "O", "its_metals_(and_how_many_O_each_has)": "Zn at 2.05 Å (5 O), Zn at 2.23 Å (4 O), Zn at 2.24 Å (5 O)", "Bader_charge_e": -0.67}, {"atom": "O", "its_metals_(and_how_many_O_each_has)": "Ga at 1.89 Å (4 O), Zn at 2.03 Å (4 O)", "Bader_charge_e": -0.74}]}, "end_over_the_start_eV": {"r²SCAN": -0.13, "HSE06": -0.15, "DD-PBE0": -0.18, "HISS": -0.23, "HSE06, relaxed": -0.15}, "barrier_eV": {"r²SCAN": 1.2, "HSE06": 1.7, "DD-PBE0": 1.8, "HISS": 2.0, "HSE06, relaxed": 1.68}, "barrier's_range_across_methods": {"eV": 0.8, "percent_of_their_mean": 48}, "zero-point_change_eV": -0.06, "rates": {"100 °C": {"prefactor_THz": 46.0, "log10_of_the_rate_per_second": {"r²SCAN": -2.5, "HSE06": -9.3, "DD-PBE0": -10.7, "HISS": -13.3, "HSE06, relaxed": -9.0}, "range_in_decades": 10.8}, "250 °C": {"prefactor_THz": 35.0, "log10_of_the_rate_per_second": {"r²SCAN": 2.0, "HSE06": -2.8, "DD-PBE0": -3.8, "HISS": -5.7, "HSE06, relaxed": -2.6}, "range_in_decades": 7.7}, "400 °C": {"prefactor_THz": 31.0, "log10_of_the_rate_per_second": {"r²SCAN": 4.5, "HSE06": 0.8, "DD-PBE0": 0.0, "HISS": -1.5, "HSE06, relaxed": 0.9}, "range_in_decades": 6.0}}, "notes": ["At the saddle, in DD-PBE0, it's at least partly spin-polarised, though the structure was found without spin."]}], "barriers_of_the_other_hops_that_were_found,_in_r²SCAN_at_the_lower_cutoff_eV": [1.55, 1.59, 1.67], "notes": ["r²SCAN's search found a way at about 1.09 eV on which its charge or spin doesn't stay in place, and which isn't counted.", "r²SCAN's search also met a minimum 0.13 eV under the start, with the defect 3.0 Å away and 1 of the atoms moved by over 0.5 Å.", "In r²SCAN, HSE06, DD-PBE0, HISS and relaxed HSE06, another charge's lowest form lies under the top of every hop that was found, so it may sooner change its charge in a film that has free electrons. Doing so in place may take more."]}], "note_on_the_runs": "A run of rough relaxations has up to four, with the time of all and the steps of the longest.", "run_times": ["rough r²SCAN relaxations of a search, in our DFT code, 15 runs (157 atoms): 278 to 1,145 s each on 4 vCPUs (AMD EPYC, AMD EPYC 9755, Intel Xeon).", "rough r²SCAN bands, with their saddles and descents, in our DFT code, 31 runs (157 atoms): 190 to 4,040 s each on 4 vCPUs (AMD EPYC, AMD EPYC 9755, Intel Xeon).", "r²SCAN saddle search and single point, in our DFT code, 3 runs (157 atoms): 154 to 694 s each on 8 vCPUs (AMD EPYC, AMD EPYC 9755, Intel Xeon).", "single points in HSE06, DD-PBE0, HISS, with the search for lower states, in our DFT code, 6 runs (157 atoms): 36 to 229 s each on one H100.", "HSE06 saddle search and single point, in our DFT code, 3 runs (157 atoms): 25 to 108 s each on one H100.", "r²SCAN relaxation and single point, in our DFT code, 3 runs (157 atoms): 156 to 203 s each on 8 vCPUs (AMD EPYC, Intel Xeon).", "HSE06 relaxation and single point, in our DFT code, 3 runs (157 atoms): 19 to 24 s each on one H100.", "the whole cell's rough r²SCAN force constants, by finite differences, in our DFT code, 5 runs (157 atoms): 139 to 185 s each on one H100."]}